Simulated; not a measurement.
{"formula": "LaGaOS2", "space_group": "Pca2_1", "property": "infrared spectrum", "method": {"name": "r²SCAN, from the harmonic vibrations at Γ and the Born charges", "program": "dft", "known_error": "In our tests of r²SCAN on 200 measured infrared and Raman lines of 41 crystals, half of the frequencies were within 1.6% and nine in ten within 7%, soft ones worst, but no intensity was compared with a measurement."}, "notes": ["By symmetry, the optical modes are 15A2, seen in Raman spectra alone; and 14A1 + 14B1 + 14B2, seen in both Raman and infrared spectra.", "Only a few kinds of bond are examined in naming a mode's motion, so it may also stretch others.", "The lines are at their harmonic, transverse frequencies. Stability away from Γ wasn't calculated. Intensities are areas, averaged over directions and for a mole of the formula as it's written. A relative one has the largest as 100, and is null where symmetry forbids the line. Brackets give the direction of the field that is absorbed. Only the main shares of the kinetic energy are given.", "The remaining notes are on the crystal's structure and ground state.", "The gap in r²SCAN is typically 20 to 30% too narrow, by our tests."], "caution": "Some of these results are doubtful; see the notes after them.", "structure": {"cell": {"a": 5.909, "b": 11.695, "c": 5.845}, "sites": [["La", "4a", 0.0011, 0.103, 0], ["Ga", "4a", 0.0758, 0.4009, 0.4155], ["O", "4a", 0.2495, 0.9991, 0.2479], ["S", "4a", 0.0091, 0.7745, 0.0024], ["S", "4a", 0.048, 0.4197, 0.0204]], "relaxed_in": "r²SCAN", "starting_structure": "a guess, made by putting other elements into another crystal's structure, and relaxing or resizing it with learned potentials"}, "values": {"infrared_active_lines": 42, "strongest_line_cm-1": 277, "its_intensity_km_per_mol": 696, "total_intensity_km_per_mol": 3178, "highest_polar_longitudinal_frequency_cm-1": 522, "lines": [{"frequency_cm-1": 52, "symmetry": "B1 (∥ a)", "relative_intensity": 0, "raman_active": true, "kinetic_energy": "Ga 40%, La 38%, S 19%"}, {"frequency_cm-1": 55, "symmetry": "A1 (∥ c)", "relative_intensity": 0, "raman_active": true, "kinetic_energy": "Ga 42%, La 37%, S 18%"}, {"frequency_cm-1": 89, "symmetry": "B2 (∥ b)", "relative_intensity": 6, "raman_active": true, "kinetic_energy": "La 43%, S 28%, Ga 26%"}, {"frequency_cm-1": 90, "symmetry": "A1 (∥ c)", "relative_intensity": 0, "raman_active": true, "kinetic_energy": "Ga 67%, S 31%"}, {"frequency_cm-1": 106, "symmetry": "A2", "relative_intensity": null, "raman_active": true, "kinetic_energy": "La 69%, S 22%"}, {"frequency_cm-1": 107, "symmetry": "B2 (∥ b)", "relative_intensity": 0, "raman_active": true, "kinetic_energy": "La 52%, S 26%, Ga 22%"}, {"frequency_cm-1": 108, "symmetry": "A2", "relative_intensity": null, "raman_active": true, "kinetic_energy": "Ga 46%, S 37%, La 17%"}, {"frequency_cm-1": 109, "symmetry": "B1 (∥ a)", "relative_intensity": 0, "raman_active": true, "kinetic_energy": "S 48%, Ga 44%"}, {"frequency_cm-1": 112, "symmetry": "A1 (∥ c)", "relative_intensity": 0, "raman_active": true, "kinetic_energy": "La 98%"}, {"frequency_cm-1": 112, "symmetry": "A2", "relative_intensity": null, "raman_active": true, "kinetic_energy": "La 97%"}, {"frequency_cm-1": 117, "symmetry": "A2", "relative_intensity": null, "raman_active": true, "kinetic_energy": "Ga 66%, S 31%"}, {"frequency_cm-1": 117, "symmetry": "B2 (∥ b)", "relative_intensity": 0, "raman_active": true, "kinetic_energy": "Ga 58%, La 32%"}, {"frequency_cm-1": 120, "symmetry": "B1 (∥ a)", "relative_intensity": 0, "raman_active": true, "kinetic_energy": "La 92%"}, {"frequency_cm-1": 122, "symmetry": "A2", "relative_intensity": null, "raman_active": true, "kinetic_energy": "La 83%"}, {"frequency_cm-1": 130, "symmetry": "A2", "relative_intensity": null, "raman_active": true, "kinetic_energy": "Ga 45%, S 34%, La 21%"}, {"frequency_cm-1": 135, "symmetry": "A1 (∥ c)", "relative_intensity": 0, "raman_active": true, "kinetic_energy": "S 50%, Ga 43%"}, {"frequency_cm-1": 142, "symmetry": "B2 (∥ b)", "relative_intensity": 1, "raman_active": true, "kinetic_energy": "Ga 58%, S 38%"}, {"frequency_cm-1": 149, "symmetry": "B1 (∥ a)", "relative_intensity": 20, "raman_active": true, "kinetic_energy": "S 74%, Ga 21%"}, {"frequency_cm-1": 155, "symmetry": "A2", "relative_intensity": null, "raman_active": true, "kinetic_energy": "S 67%, Ga 25%"}, {"frequency_cm-1": 156, "symmetry": "A1 (∥ c)", "relative_intensity": 25, "raman_active": true, "kinetic_energy": "S 77%, Ga 18%"}, {"frequency_cm-1": 157, "symmetry": "B1 (∥ a)", "relative_intensity": 2, "raman_active": true, "kinetic_energy": "Ga 50%, S 49%"}, {"frequency_cm-1": 157, "symmetry": "B2 (∥ b)", "relative_intensity": 0, "raman_active": true, "kinetic_energy": "S 71%, Ga 17%"}, {"frequency_cm-1": 172, "symmetry": "B2 (∥ b)", "relative_intensity": 0, "raman_active": true, "kinetic_energy": "S 82%"}, {"frequency_cm-1": 172, "symmetry": "A1 (∥ c)", "relative_intensity": 1, "raman_active": true, "kinetic_energy": "S 82%, Ga 16%"}, {"frequency_cm-1": 177, "symmetry": "A2", "relative_intensity": null, "raman_active": true, "kinetic_energy": "S 84%"}, {"frequency_cm-1": 181, "symmetry": "B1 (∥ a)", "relative_intensity": 0, "raman_active": true, "kinetic_energy": "S 67%, Ga 26%"}, {"frequency_cm-1": 184, "symmetry": "A1 (∥ c)", "relative_intensity": 0, "raman_active": true, "kinetic_energy": "La 92%"}, {"frequency_cm-1": 201, "symmetry": "B2 (∥ b)", "relative_intensity": 0, "raman_active": true, "kinetic_energy": "La 97%"}, {"frequency_cm-1": 202, "symmetry": "B1 (∥ a)", "relative_intensity": 0, "raman_active": true, "kinetic_energy": "La 92%"}, {"frequency_cm-1": 225, "symmetry": "A1 (∥ c)", "relative_intensity": 2, "raman_active": true, "kinetic_energy": "S 80%, Ga 19%"}, {"frequency_cm-1": 255, "symmetry": "A1 (∥ c)", "relative_intensity": 0, "raman_active": true, "kinetic_energy": "O 100%"}, {"frequency_cm-1": 258, "symmetry": "B2 (∥ b)", "relative_intensity": 0, "raman_active": true, "kinetic_energy": "O 100%"}, {"frequency_cm-1": 271, "symmetry": "A2", "relative_intensity": null, "raman_active": true, "kinetic_energy": "S 71%, Ga 28%", "motion": "stretches Ga–S"}, {"frequency_cm-1": 272, "symmetry": "B1 (∥ a)", "relative_intensity": 1, "raman_active": true, "kinetic_energy": "S 59%, Ga 39%", "motion": "stretches Ga–S"}, {"frequency_cm-1": 277, "symmetry": "B1 (∥ a)", "relative_intensity": 100, "raman_active": true, "kinetic_energy": "O 90%"}, {"frequency_cm-1": 277, "symmetry": "A1 (∥ c)", "relative_intensity": 96, "raman_active": true, "kinetic_energy": "O 91%"}, {"frequency_cm-1": 284, "symmetry": "B2 (∥ b)", "relative_intensity": 8, "raman_active": true, "kinetic_energy": "S 71%, Ga 28%", "motion": "stretches Ga–S"}, {"frequency_cm-1": 292, "symmetry": "A2", "relative_intensity": null, "raman_active": true, "kinetic_energy": "O 98%"}, {"frequency_cm-1": 295, "symmetry": "A1 (∥ c)", "relative_intensity": 0, "raman_active": true, "kinetic_energy": "O 94%"}, {"frequency_cm-1": 298, "symmetry": "A1 (∥ c)", "relative_intensity": 24, "raman_active": true, "kinetic_energy": "S 69%, Ga 26%", "motion": "stretches Ga–S"}, {"frequency_cm-1": 310, "symmetry": "B1 (∥ a)", "relative_intensity": 6, "raman_active": true, "kinetic_energy": "O 98%"}, {"frequency_cm-1": 317, "symmetry": "A2", "relative_intensity": null, "raman_active": true, "kinetic_energy": "S 86%", "motion": "stretches Ga–S"}, {"frequency_cm-1": 320, "symmetry": "B1 (∥ a)", "relative_intensity": 16, "raman_active": true, "kinetic_energy": "S 82%, Ga 17%", "motion": "stretches Ga–S"}, {"frequency_cm-1": 339, "symmetry": "A1 (∥ c)", "relative_intensity": 5, "raman_active": true, "kinetic_energy": "S 90%", "motion": "stretches Ga–S"}, {"frequency_cm-1": 346, "symmetry": "B2 (∥ b)", "relative_intensity": 16, "raman_active": true, "kinetic_energy": "S 82%, Ga 15%", "motion": "stretches Ga–S"}, {"frequency_cm-1": 360, "symmetry": "B1 (∥ a)", "relative_intensity": 0, "raman_active": true, "kinetic_energy": "S 95%", "motion": "stretches Ga–S"}, {"frequency_cm-1": 361, "symmetry": "B2 (∥ b)", "relative_intensity": 18, "raman_active": true, "kinetic_energy": "S 85%", "motion": "stretches Ga–S"}, {"frequency_cm-1": 368, "symmetry": "A2", "relative_intensity": null, "raman_active": true, "kinetic_energy": "S 88%", "motion": "stretches Ga–S"}, {"frequency_cm-1": 383, "symmetry": "B2 (∥ b)", "relative_intensity": 83, "raman_active": true, "kinetic_energy": "S 59%, O 23%", "motion": "stretches Ga–S"}, {"frequency_cm-1": 399, "symmetry": "B2 (∥ b)", "relative_intensity": 0, "raman_active": true, "kinetic_energy": "O 99%"}, {"frequency_cm-1": 412, "symmetry": "A2", "relative_intensity": null, "raman_active": true, "kinetic_energy": "O 95%"}, {"frequency_cm-1": 415, "symmetry": "A2", "relative_intensity": null, "raman_active": true, "kinetic_energy": "S 65%, Ga 28%", "motion": "stretches Ga–S"}, {"frequency_cm-1": 417, "symmetry": "B1 (∥ a)", "relative_intensity": 0, "raman_active": true, "kinetic_energy": "S 69%, Ga 29%", "motion": "stretches Ga–S"}, {"frequency_cm-1": 446, "symmetry": "A1 (∥ c)", "relative_intensity": 0, "raman_active": true, "kinetic_energy": "S 71%, Ga 29%", "motion": "stretches Ga–S"}, {"frequency_cm-1": 495, "symmetry": "B2 (∥ b)", "relative_intensity": 18, "raman_active": true, "kinetic_energy": "O 63%, S 22%"}, {"frequency_cm-1": 508, "symmetry": "A2", "relative_intensity": null, "raman_active": true, "kinetic_energy": "O 96%"}, {"frequency_cm-1": 513, "symmetry": "B1 (∥ a)", "relative_intensity": 0, "raman_active": true, "kinetic_energy": "O 97%"}]}, "ground_state": {"method": "r²SCAN", "program": "dft", "energy_above_hull_meV_per_atom": 0, "magnetic_order": "none"}, "notes_on_the_results": {"notes": ["The second strongest line, at 277 cm⁻¹, is 96% as strong as the strongest, so a small error could make them change places.", "The Born charges, as means over directions and each element's atoms, are 4.43 for La, 2.59 for Ga, −3.08 for O and −1.97 for S. A line's dipole needn't follow from the mean Born charges, since their principal values run from −2.41 to −1.23 for S.", "The remaining notes are on the crystal's structure and ground state.", "Learned potentials relaxed some other structures of this formula and put them higher, and DFT didn't calculate them, so one may still be lower."]}, "run_times": {"this_property": ["r²SCAN DFPT Γ-point phonons, permittivity and Born charges with their ground state (20 atoms, 48 k-points, further k-points of its own for the field's response): 2.2 min on 16 vCPUs (Intel Xeon)."]}}